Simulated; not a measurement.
{"formula": "Rb6ZnS4", "space_group": "P6_3mc", "property": "effective masses", "method": {"name": "r²SCAN+rVV10 without spin–orbit coupling or phonons, as the bare bands' conductivity masses, averaged over each edge's carriers at 300 K", "program": "The DFT code and BoltzTraP2 26.3.1", "known_error": "We have no test on bands as narrow as its holes', whose masses depend strongly on the functional, and whose real carriers often hop as small polarons, while in our tests the electrons' masses of 12 semiconductors were 8% off HSE06's."}, "notes": ["A carrier's mass is the harmonic mean over directions.", "The distance to the next band is the least at one k-point, among the states within 0.1 eV of the edge.", "The remaining notes are on the crystal's structure and ground state.", "The gap in r²SCAN+rVV10 is typically 20 to 30% too narrow, by our tests."], "structure": {"cell": {"a": 10.103, "c": 7.899}, "sites": [["Rb", "6c", 0.1466, 0.8534, 0], ["Rb", "6c", 0.472, 0.528, 0.3168], ["Zn", "2b", "1/3", "2/3", 0.7036], ["S", "2b", "1/3", "2/3", 0.01], ["S", "6c", 0.2015, 0.7985, 0.6089]], "relaxed_in": "r²SCAN+rVV10", "starting_structure": "a guess, made by putting other elements into another crystal's structure, and relaxing or resizing it with learned potentials"}, "values": {"electron_mass_mₑ": 0.43, "electron_masses_by_direction_mₑ": {"in the ab plane": 0.41, "along c": 0.49}, "electron_density_of_states_mass_mₑ": 0.41, "effective_density_of_conduction_states_at_300_K_per_cm3": 6.6e+18, "conduction_bottom_at": "Γ", "distance_to_the_next_conduction_band_eV": 1.16, "hole_mass_mₑ": 7.3, "hole_masses_by_direction_mₑ": {"in the ab plane": 15, "along c": 3.6}, "hole_density_of_states_mass_mₑ": 9.4, "effective_density_of_valence_states_at_300_K_per_cm3": 7.2e+20, "valence_top_at": "Γ", "distance_to_the_next_valence_band_eV": 0.0}, "ground_state": {"method": "r²SCAN+rVV10", "program": "dft", "energy_above_hull_meV_per_atom": 0, "magnetic_order": "none"}, "run_times": {"this_property": ["r²SCAN+rVV10 single point with band energies, 5 runs (22 atoms, 3×3×3 k-mesh): from 7 s (bands at 16 k-points) to 1.9 min (bands at 320 k-points) on 16 vCPUs, summing to 4.7 min.", "r²SCAN+rVV10 single point with band energies (22 atoms, 3×3×3 k-mesh, bands at 1 k-point): 30 s on 4 vCPUs (Intel Xeon).", "BoltzTraP2, band interpolation and Boltzmann transport (22 atoms, 14 bands, 88 irreducible k-points): 5 s on 4 vCPUs (AMD EPYC).", "Together these used 77 vCPU-minutes."]}}